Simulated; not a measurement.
{"step": "CHCC* → CH* + C2*", "face": "Mo(321)", "method": "r²SCAN+rVV10 single points in two plane-wave PAW programs, our DFT code and VASP 6.6.1 (at 600 eV, mostly on its GW or hard potentials, with real-space projectors and from a rough start in RPBE), on a saddle and the minima on its two sides, as rev-vdW-DF2 made them from a learned potential's path. They share the slab of 66 atoms, the k-mesh and the smearing. Both values are without spin, so that they can be compared. rev-vdW-DF2 found no moment at the saddle, though r²SCAN may have a lower, magnetic state. The minima needn't be the lowest states of the reactants and products, and a star marks what is adsorbed. This tests the programs, and says nothing of the functional's own error.", "bonded": {"before": "C to 4 Mo (×2); C to 3 Mo", "top": "C to 4 Mo (×2); C to 3 Mo", "after": "C to 4 Mo; C to 3 Mo (×2)"}, "top_above_the_minimum_before_it_eV": {"our DFT code": 0.235, "VASP": 0.236, "difference": "0.001 eV, 0.4% of their mean size"}, "top_above_the_minimum_after_it_eV": {"our DFT code": 0.806, "VASP": 0.803, "difference": "0.003 eV, 0.4% of their mean size"}, "run_times": ["r²SCAN+rVV10 single point on a slab in our DFT code, with a search for lower electronic states, 3 runs (70 atoms): 156 to 490 s each on 16 vCPUs (AMD EPYC, Intel Xeon)."]}